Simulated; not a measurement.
{"property": "local vibrational modes of a defect", "host": "α-Al₂O₃", "formula": "Al2O3", "defect": "Mg on a site of Al paired with an interstitial H", "symbol": "Mg_Al–H_i", "charge": "+2", "space_group_of_the_host": "R-3c", "series": ["Local modes of an interstitial H paired with another defect, in α-Al₂O₃", "Local modes of Mg_Al–H_i in α-Al₂O₃, by charge", "Local modes of Mg_Al–H_i(+2) across hosts"], "method": "Every value is calculated by DFT, and not measured, in the plane-wave PAW program VASP 6.6.1, and is in the meta-GGA r²SCAN unless it's under another method's name. The cell has 80 sites, on the lattice of r²SCAN in our DFT code, with one mean-value k-point, a cutoff of 500 eV and the PAW files Al, H_GW, Mg and O_GW_new. Its charge has a uniform background, and its forces no correction for that. Each run began with a rough one in PBEsol, from neutral atoms, whose mismatch in charge can set off a BRMIX warning there. The form and spin that it starts from were the lowest at this charge in HSE06, in a search of many sites, shapes and spins in our DFT code, on an earlier build, in which this charge is stable for some Fermi levels. That leaves out states whose carrier spreads into the host's bands. Such a search misses a lower form in about 4% of cases. r²SCAN relaxed that start, and moved the light atom (H#1) by ±0.02 Å along three axes. The other force constants began as the perfect supercell's in r²SCAN, with guessed springs for new bonds. Those that a local mode needs were then calculated, by further moves along it, until at least 95% of it lay along calculated moves. That analysis is by our own code. To compare methods, the screened hybrid HSE06 and the GGAs PBEsol and RPBE were each set to relax the defect in that cell, and to move it there along the highest of those modes, up to three (only the highest of a degenerate set), allowing for a small change in their shape. As a check, r²SCAN did the same in a larger cell, of 190 sites. All keep that one lattice. Each method's own would change its values. A stretch's anharmonic levels solve Schrödinger's equation on r²SCAN's curve along that mode alone. That leaves out its coupling to bends, rotation and the neighbours' own motion, which matters most for H between two atoms or in a strong hydrogen bond. There is no dispersion term, spin–orbit coupling, temperature or zero-point expansion of the lattice.", "lab_check": "For modes of H, r²SCAN passed a check against 43 measured lines, mostly stretches, in Si, Ge, III–V and II–VI compounds and oxides. Taking the anharmonic fundamental where one is given, it was 3.3% off on average and 12% at worst, and its changes between defects in one host were 15% off, with the right sign in all 61 that were over 3%. Ten of those stretches have only a harmonic value, which was 5% too high on average. With the same anharmonic shifts, HSE06 was about 4% off (mostly too high), PBEsol 6% (mostly too low) and RPBE 3%. Over both H and heavier atoms, 45 isotope shifts were 4.6% off. Most of the measured lines were read in abstracts, reviews and tables, and no mode in a gap of the host's bands was among them.", "known_error": "In 95 defects in oxides, nitrides and other crystals with wide gaps, a cell of about twice this size changed local modes by 0.5% on average and 2.6% at most, but for one that relaxed otherwise. A 2×2×2 k-mesh changed those of about 120 defects by 0.2% on average and 3% at most. Harder PAW files at 950 eV changed 115 defects' modes by 0.5% on average and 7% at most. Moving every atom changed three defects' by at most 0.2%. A mode near a band's edge can count as local in one cell and not in another, and one can be missed if it's weakly localised, above all in a gap, or if it lies mostly on a displaced neighbour. Under 1,000 cm⁻¹ HSE06's values, which come from its forces, are now and then rough. ", "definitions": "A local mode here lies outside the perfect crystal's phonon bands (over 1% above their top, or in a gap and 2.5% clear of them), and has at least 30% of its kinetic energy on the light atoms and their neighbours. The defect's other atoms may have modes of their own, which are given apart, and only where they were calculated and lie over 2% above the bands. The point group is that of the atoms within about 3 Å of the defect, to 0.05 Å. Modes that it makes degenerate are given as one, at their mean, since the cell's shape and its k-points can split them, and can lower the point group too. Wavenumbers are harmonic unless they're called anharmonic, and are for each element's commonest isotope. Whether a mode shows in infrared absorption or Raman scattering isn't calculated. A light atom's force constants and own wavenumbers are with every other atom held, along its three principal axes, and aren't lines of a spectrum. Its quartiles are those of the wavenumbers among which its kinetic energy along that axis is shared once all atoms move. Inside the host's bands these are rough, since they rest mostly on the perfect crystal's force constants, and are no sharp lines. A small v is a vacancy.", "notes": ["In the search this charge was not stable in r²SCAN, so it may not occur in equilibrium."], "structure_in_r²SCAN": {"shape": "One Mg lies between the sites, with 6 O at 1.89 to 2.19 Å and 1 H at 2.40 Å. One H lies between the sites, with 1 O at 1.00 Å. A 6-fold site of Al is empty, 1.47 Å from the Mg and 1.39 Å from the H. Those two atoms are 2.40 Å apart.", "point_group": "C1", "atoms_Å": {"H#1": "0.000 0.000 0.000", "O#2": "0.593 0.025 0.799", "Mg#3": "-0.104 -1.306 -2.008", "O#4": "-1.037 0.206 -1.321", "O#5": "-1.696 -1.243 0.963", "O#6": "-3.205 -1.363 2.946", "O#7": "0.615 -2.653 0.948"}, "largest_force_left_eV/Å": 0.009}, "electrons_in_r²SCAN": {"net_spin_μB": 2, "moments_in_the_atoms'_spheres_μB": {"O#5": 0.59, "O#6": 0.16, "O#7": 0.61}, "least_gap_within_one_spin_at_the_k_point_eV": 0.6, "energies_of_other_net_spins_above_it_unrelaxed_eV": {"0 μB, with every electron paired (opposed spins weren't tried, and may lie lower)": 0.86, "4 μB": 8.09}}, "top_of_the_host's_phonon_bands_in_r²SCAN": "877 cm⁻¹, from the force constants of a perfect cell of 190 sites. Those lack the long-range field of the longest longitudinal optical waves, which may lie higher, or in a gap. Without that field a gap among the optical bands can also close, and a mode in it then isn't listed.", "local_modes": [{"r²SCAN_wavenumber_cm⁻¹": 3133, "degeneracy": 1, "lies": "257% above the host's phonon bands", "motion": "It mainly stretches O#2–H#1.", "shares_of_its_kinetic_energy": {"H#1": 0.94, "O#2": 0.06}, "moves_for_a_longest_of_1": {"H#1": "-0.59 -0.07 -0.80", "O#2": "0.04 0.00 0.05"}, "changes_of_bonds_with_those_moves": {"H#1–O#2": 1.06}, "direction_of_H#1's_move": "37° from the c axis", "isotopes_in_r²SCAN": [{"change": "D in place of H at H#1", "wavenumber_cm⁻¹": 2285, "shift_cm⁻¹": -848.0, "ratio_of_H's_to_D's": 1.371}, {"change": "¹⁸O in place of ¹⁶O at O#2", "wavenumber_cm⁻¹": 3122, "shift_cm⁻¹": -10.5}], "anharmonic_in_r²SCAN": {"fundamental_cm⁻¹": "not given, as the stretch pulls on the neighbours too hard for one coordinate to describe it, which makes its harmonic value rough too", "change_in_O#2–H#1_in_Å_and_energy_in_eV": ["-0.271 2.882", "-0.135 0.464", "0.000 0.000", "0.135 0.216", "0.271 0.591", "0.406 0.903", "0.542 1.092", "0.677 1.214"]}, "by_method_cm⁻¹": {"r²SCAN": 3133, "HSE06": 3231, "PBEsol": 2848, "RPBE": 3006, "r²SCAN in the larger cell": 3151}, "methods'_range_as_%_of_their_mean": 12.5}, {"r²SCAN_wavenumber_cm⁻¹": 1263, "degeneracy": 1, "lies": "44% above the host's phonon bands", "motion": "H#1 moves across its bond to O#2: a bend, or wag.", "shares_of_its_kinetic_energy": {"H#1": 0.95, "O#2": 0.03}, "moves_for_a_longest_of_1": {"H#1": "-0.79 0.20 0.57"}, "direction_of_H#1's_move": "55° from the c axis", "isotopes_in_r²SCAN": [{"change": "D in place of H at H#1", "wavenumber_cm⁻¹": 926, "shift_cm⁻¹": -337.0, "ratio_of_H's_to_D's": 1.364}, {"change": "¹⁸O in place of ¹⁶O at O#2", "wavenumber_cm⁻¹": 1260, "shift_cm⁻¹": -2.1}], "by_method_cm⁻¹": {"r²SCAN": 1263, "HSE06": 1262, "PBEsol": 1256, "RPBE": 1248, "r²SCAN in the larger cell": 1257}, "methods'_range_as_%_of_their_mean": 1.1}, {"r²SCAN_wavenumber_cm⁻¹": 1055, "degeneracy": 1, "lies": "20% above the host's phonon bands", "motion": "H#1 moves across its bond to O#2: a bend, or wag.", "shares_of_its_kinetic_energy": {"H#1": 0.91, "O#2": 0.05}, "moves_for_a_longest_of_1": {"H#1": "0.13 0.98 -0.16", "O#2": "0.00 -0.05 0.03"}, "direction_of_H#1's_move": "81° from the c axis", "isotopes_in_r²SCAN": [{"change": "D in place of H at H#1", "no_value": "It then mixes with other modes, or no longer counts as local."}, {"change": "¹⁸O in place of ¹⁶O at O#2", "wavenumber_cm⁻¹": 1052, "shift_cm⁻¹": -3.0}], "by_method_cm⁻¹": {"r²SCAN": 1055, "HSE06": 1078, "PBEsol": 1039, "RPBE": 1042, "r²SCAN in the larger cell": 1053}, "methods'_range_as_%_of_their_mean": 3.7}], "light_atoms_in_r²SCAN": [{"atom": "H#1", "neighbours_Å": {"O#2": 0.996}, "nearest_N_O_or_F_that_it_faces": "O#4, at 1.69 Å from it and 2.68 Å from O#2, with an angle of 171° at the H", "principal_axes": [{"axis": "-0.59 -0.07 -0.80", "force_constant_eV/Å²": 34.2, "own_wavenumber_cm⁻¹": 3036, "quartiles_cm⁻¹": [3130, 3130, 3130]}, {"axis": "-0.80 0.20 0.57", "force_constant_eV/Å²": 5.67, "own_wavenumber_cm⁻¹": 1237, "quartiles_cm⁻¹": [1260, 1260, 1260]}, {"axis": "-0.12 -0.98 0.18", "force_constant_eV/Å²": 3.84, "own_wavenumber_cm⁻¹": 1018, "quartiles_cm⁻¹": [1050, 1050, 1050]}], "harmonic_zero_point_energy_saved_by_D_meV": 94}], "bonds_by_method_Å": {"H#1–O#2": {"r²SCAN": 0.996, "HSE06": 0.991, "PBEsol": 1.02, "RPBE": 1.005, "r²SCAN in the larger cell": 0.995}, "H#1···O#4": {"r²SCAN": 1.692, "HSE06": 1.698, "PBEsol": 1.626, "RPBE": 1.654, "r²SCAN in the larger cell": 1.694}}, "host_crystal": {"primitive_cell_Å": ["-4.7596 0.0000 0.0000", "2.3798 -4.1219 0.0000", "-2.3798 1.3740 4.3321"], "supercell_matrices": {"80 sites": [[-2, -2, 0], [-2, 0, 0], [0, 0, -2]]}}, "run_times": ["r²SCAN relaxation, force constants and local modes, in VASP, in the small cell (81 atoms): 1,850 s on 16 vCPUs (Intel Xeon).", "HSE06 relaxation and displacements, in VASP, in the small cell (81 atoms): 1,993 s on 32 vCPUs (AMD EPYC).", "PBEsol relaxation and displacements, in VASP, in the small cell (81 atoms): 597 s on 16 vCPUs (Intel Xeon).", "RPBE relaxation and displacements, in VASP, in the small cell (81 atoms): 549 s on 16 vCPUs (AMD EPYC).", "r²SCAN relaxation and displacements, in VASP, in the main cell (191 atoms): 2,574 s on 32 vCPUs (Intel Xeon).", "r²SCAN single point at another spin, in VASP, in the small cell, 2 runs (81 atoms): 107 to 188 s each on 16 vCPUs (AMD EPYC, Intel Xeon)."]}